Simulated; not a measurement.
{"reaction": "ZnCl2 + SiH2I2 → ZnClI + SiH2ClI", "what": "Exchange of ligands in the gas: Cl on Zn changes places with I on the Si of SiH2I2.", "about": "One reaction of two uncharged molecules in the gas. The first is a precursor for atomic layer or chemical vapour deposition, a fragment of one or the product of its earlier exchanges, and the other a co-reactant, etchant, by-product or radical that it may meet. Such reactions run where doses overlap, and are only analogues of those on a surface. The reaction was listed by rule, so the same pair may react faster in another way, and its molecules may never have been made. Each is taken as a monomer, though some, such as BH3 and many of Al's, dimerise. Formulas show which atoms are joined, and no multiple bonds.", "method": {"program": "PySCF 2.15.1, in Gaussian basis sets with density fitting. Elements beyond Kr have scalar-relativistic core potentials, and lighter ones no relativity.", "search": "The learned potential OrbMol-v2 searched each molecule's shapes, conformers and spins. It sought the path from random guesses with the bonds half made, and by drawing the free molecules together, and followed each saddle down on both sides. Isomers of one complex are taken to interconvert freely.", "structures": "The lowest few forms of each molecule and the lowest path's saddles were relaxed in ωB97X-D3(BJ), in def2-TZVP with def2-SVP on C and H. So were that path's intermediates, and the reactants' complex and the deepest one where the potential binds them by over 34 kJ/mol, in one whole spin. That functional also gave the harmonic vibrations (by finite differences), the dipoles, the Mayer bond orders and the Hirshfeld charges, whose free atoms are spherical, spin-restricted Hartree–Fock ones.", "energies": "Single points on those structures in def2-TZVPD, with no counterpoise correction. ωB97M-V is the main method, and each molecule has the spin that is lowest in it. Open shells are unrestricted, and so is a singlet saddle, pair's complex or molecule with a partly filled d shell, where ωB97X-D3(BJ) finds that lower. Those states were tested for stability only in that functional, from which the others start. The d⁰ molecules of Cr, Ru and Os were tested too, unless a doubt says otherwise, but are taken as open shells only where all four functionals prefer that by 8 kJ/mol or more, since exact exchange favours it. Other singlet molecules are restricted and untested. r²SCAN has no exact exchange, and usually puts barriers too low. Spin–orbit coupling is left out, but for the levels of free O, OH and halogen atoms, which are from separate first-order PBE0 runs in our DFT code.", "CCSD(T)": "On restricted Hartree–Fock orbitals with a frozen core, in def2-TZVPP, plus MP2's change on going to def2-QZVPP. It isn't extrapolated to a complete basis. Transition metals' outer s and p shells, and the d shells of Ga to Br and In to I, are correlated in these valence bases with no counterpoise correction, which overbinds their saddles and complexes (by up to 26 kJ/mol, or 39%, in a few tests in MP2).", "thermal_terms": "Ideal gases at 1 bar, of rigid rotors with unscaled harmonic vibrations, each in one conformer. The entropy of modes under about 100 cm⁻¹ is damped by Grimme's formula. All the methods share these terms.", "rates": "Transition-state theory from the free reactants over each saddle, with Eckart's tunnelling. That is in series with their meeting, as hard spheres 5 Å across, and with the products' parting, by detailed balance with such a meeting (or for a single product, with its falling apart at kT/h). They're forward rates, in the limit of high pressure, with any complex in a steady state. An error of 10 kJ/mol changes one eightfold at 300 °C. The shared entropies' error can be tenfold too, and isn't in the spread."}, "known_errors": ["Against measurements on small molecules, ωB97M-V missed three of our five marks. Its reaction enthalpies are off by 7 kJ/mol on average (8%) in 27 cases with no transition metal, which passed, and by 20 (24%) in 14 with one, which missed. Its 16 rates of abstraction are off threefold on average, which passed. Its 12 other rates are off twentyfold, and their changes between like cases by 106%, which missed. The worst are its only two of transition metals: Ti(NMe2)4 with NH3 is ten million times too slow, for no known reason, and Fe(CO)4 with H2, which changes spin, 20,000 times too fast. Its 20 activation energies are off by 7 kJ/mol (42%), which missed. In that order CCSD(T), which lacks that Ti case, is off by 6%, 16%, elevenfold, eightfold and 21%. Four more cases have no calculated rate. Nearly all the rates are of silanes and germanes, and none is of Mo, W, Ru, Rh or Ir, nor of an exchange between centres, a silylation, an addition to an oxo or a transfer of O.", "In 47 random cases with a rate, most of them small, a separate search from other random starts gave one over ten times higher in 1 (2%), by 300,000 times, and over ten times lower in 2.", "DFT refines only the potential's lowest saddle for a stage, unless that fails. "], "molecules": {"ZnCl2": {"spin": "singlet", "reacting_bonds": ["Zn–Cl 2.08 Å, order 1.10"], "charges_e": ["Zn +0.56"], "dipole_D": 0.03, "symmetry_number": 2}, "SiH2I2": {"spin": "singlet", "reacting_bonds": ["Si–I 2.41 Å, order 1.18"], "charges_e": ["Si +0.24"], "dipole_D": 0.84, "symmetry_number": 2}, "ZnClI": {"spin": "singlet", "reacting_bonds": ["Zn–I 2.39 Å, order 1.20"], "charges_e": ["Zn +0.49"], "dipole_D": 0.82, "symmetry_number": 1}, "SiH2ClI": {"spin": "singlet", "reacting_bonds": ["Si–Cl 2.04 Å, order 1.18"], "charges_e": ["Si +0.30"], "dipole_D": 1.06, "symmetry_number": 1}}, "reaction_enthalpy_at_298_K_kJ_mol": {"ωB97M-V": -38.3, "PW6B95-D3(BJ)": -37.1, "PBE0-D3(BJ)": -35.3, "r²SCAN-D4": -36.6, "CCSD(T)": -34.3, "range": "4.0 kJ/mol, 11% of their mean size", "signs": "agree"}, "of_which_zero_point_kJ_mol": 0.9, "reaction_entropy_at_298_K_J_mol_K": 11.0, "ωB97M-V_reaction_free_energy_at_1_bar_kJ_mol": {"100 °C": -42.4, "200 °C": -43.5, "300 °C": -44.6, "400 °C": -45.6}, "paths": [{"whole_spin": "singlet", "tries": 192, "path": "The lowest found. A lower one may exist.", "stages": [{"saddle_between": "the reactants' complex and the products' complex, by descents in DFT", "imaginary_mode_cm-1": "118i", "enthalpy_over_the_free_reactants_at_298_K_kJ_mol": {"ωB97M-V": 37.2, "PW6B95-D3(BJ)": 28.2, "PBE0-D3(BJ)": 25.9, "r²SCAN-D4": 28.4, "CCSD(T)": 37.9, "range": "12.0 kJ/mol, 38% of their mean size", "signs": "agree"}, "of_which_zero_point_kJ_mol": 2.5, "entropy_at_298_K_J_mol_K": -152.6, "parting": ["Zn–Cl 2.31 Å, order 0.56", "Si–I 2.75 Å, order 0.65"], "forming": ["Zn–I 2.52 Å, order 0.77", "Si–Cl 2.33 Å, order 0.68"], "charge_on_the_first_reactants_atoms_e": 0.01, "structure_Å": "Zn 0.00 0.00 0.00; Cl -0.64 -0.23 2.21; Cl 0.41 -1.52 -1.41; I -1.23 4.25 3.22; Si -0.38 1.95 2.98; H -1.12 1.42 4.14; H 1.08 1.94 3.18; I -0.13 2.49 0.30"}], "lowest_complexes_found": [{"what": "the reactants' complex", "enthalpy_over_the_free_reactants_at_298_K_kJ_mol": {"ωB97M-V": -28.2, "PW6B95-D3(BJ)": -34.0, "PBE0-D3(BJ)": -31.8, "r²SCAN-D4": -28.9, "range": "5.8 kJ/mol, 19% of their mean size", "signs": "agree"}, "entropy_at_298_K_J_mol_K": -142.3, "parting": ["Zn–Cl 2.14 Å, order 1.00", "Si–I 2.42 Å, order 1.12"], "forming": ["Zn–I 2.95 Å, order 0.24", "Si–Cl 3.67 Å, order 0.00"], "other_bonds_between_the_two": ["Zn–I 2.95 Å, order 0.24"], "charge_on_the_first_reactants_atoms_e": -0.27}]}], "rates": {"°C": [100, 200, 300, 400], "log10_rate_constant_cm3_per_molecule_and_s": {"ωB97M-V": [-19.7, -18.4, -17.6, -17.0], "PW6B95-D3(BJ)": [-18.4, -17.5, -16.8, -16.3], "PBE0-D3(BJ)": [-18.1, -17.2, -16.6, -16.2], "r²SCAN-D4": [-18.4, -17.5, -16.8, -16.4], "CCSD(T)": [-19.8, -18.5, -17.7, -17.1], "range": [1.7, 1.3, 1.1, 0.9]}, "ωB97M-V_log10_chance_per_collision": [-10.0, -8.9, -8.1, -7.5], "ωB97M-V_limited_at_300_°C_by": "a saddle", "ωB97M-V_tunnelling_factor_at_the_highest_saddle": [1.0, 1.0, 1.0, 1.0]}, "run_times": ["search over shapes, conformers and spins, with the learned potential OrbMol-v2, 4 runs (3 to 5 atoms): 11 to 16 s each on 4 vCPUs (AMD EPYC, Intel Xeon).", "ωB97X-D3(BJ) relaxations and vibrations, and single points in four functionals, in PySCF, 4 runs (3 to 5 atoms): 63 to 118 s each on 4 vCPUs (AMD EPYC, Intel Xeon).", "search for a reaction's path, with the learned potential OrbMol-v2, 2 runs (8 atoms): 154 to 186 s each on 16 vCPUs (AMD EPYC).", "ωB97X-D3(BJ) saddle search and vibrations, and single points in four functionals, in PySCF (8 atoms): 1,961 s on 8 vCPUs (AMD EPYC).", "ωB97X-D3(BJ) relaxation of a complex, its vibrations, and single points in four functionals, in PySCF (8 atoms): 643 s on 8 vCPUs (AMD EPYC).", "CCSD(T) in a triple-zeta basis, and MP2 in that and a quadruple-zeta one, in PySCF (8 atoms): 2,699 s on 16 vCPUs (AMD EPYC).", "CCSD(T) in a triple-zeta basis, and MP2 in that and a quadruple-zeta one, in PySCF, 2 runs (3 to 5 atoms): 82 to 117 s each on 4 vCPUs (AMD EPYC, Intel Xeon).", "CCSD(T) in a triple-zeta basis, and MP2 in that and a quadruple-zeta one, in PySCF, 2 runs (3 to 5 atoms): 122 to 166 s each on 8 vCPUs (AMD EPYC)."]}